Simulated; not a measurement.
{"series": "Interstitials diffusing along the (110) twin boundary of CoSi (B20)", "what_changes": "the moving element", "about": "These values are gathered from the members' own records, and the series may have further members that aren't given here. A pair of members is compared in the methods that have both. The methods disagree on it if two put it in opposite orders, each by more than any stated margin, and it's otherwise too close to tell if one is within that margin. Signs are counted likewise. A percentage is null where the mean size is within the margin. Agreement between methods doesn't show that they're right.", "quantities": [{"quantity": "migration barrier in the easiest direction, in eV", "methods_and_checks": ["Each migration barrier counts from the lowest state in its own cell, so a boundary that binds the mover can have a higher one than the crystal and still carry more. A migration barrier leaves out the cost of forming the defect. Antisites weren't sought beside a guest, while one of the host's own defects stands for any small group that was found with that atom less or more. Too few measurements could be compared to pass or fail our migration barriers in conducting compounds. The mean error of r²SCAN was 1.56 eV for 3 loosely measured activation energies of guests in films of TiN (205% of their size, with all of ours too high). Such measurements disagree widely, and a film may have open gaps between its grains."], "members": [{"member": "H as an interstitial"}, {"member": "C as an interstitial"}, {"member": "N as an interstitial"}, {"member": "O as an interstitial"}, {"member": "the Si interstitial"}, {"member": "the Co interstitial"}]}, {"quantity": "segregation energy of the lowest state, in eV (negative where it's bound)", "methods_and_checks": [{"for": ["H as an interstitial", "C as an interstitial", "N as an interstitial", "O as an interstitial"], "about": "Each migration barrier counts from the lowest state in its own cell, so a boundary that binds the mover can have a higher one than the crystal and still carry more. A migration barrier leaves out the cost of forming the defect. Antisites weren't sought beside a guest, while one of the host's own defects stands for any small group that was found with that atom less or more. Too few measurements could be compared to pass or fail our migration barriers in conducting compounds. The mean error of r²SCAN was 1.56 eV for 3 loosely measured activation energies of guests in films of TiN (205% of their size, with all of ours too high). Such measurements disagree widely, and a film may have open gaps between its grains."}, {"for": ["the Si interstitial", "the Co interstitial"], "about": "Each migration barrier counts from the lowest state in its own cell, so a boundary that binds the mover can have a higher one than the crystal and still carry more. A migration barrier leaves out the cost of forming the defect. Antisites weren't sought beside a guest, while one of the host's own defects stands for any small group that was found with that atom less or more. Too few measurements could be compared to pass or fail our migration barriers in conducting compounds. The mean error of r²SCAN was 1.56 eV for 3 loosely measured activation energies of guests in films of TiN (205% of their size, with all of ours too high). Such measurements disagree widely, and a film may have open gaps between its grains. The perfect crystal's energy, from which a segregation energy counts, is corrected to a cell of 432 sites, by r²SCAN's change there, in every method. "}], "members": [{"member": "H as an interstitial"}, {"member": "C as an interstitial"}, {"member": "N as an interstitial"}, {"member": "O as an interstitial"}, {"member": "the Si interstitial"}, {"member": "the Co interstitial"}]}, {"quantity": "migration barrier in the easiest direction less the perfect crystal's, in eV", "methods_and_checks": ["Each migration barrier counts from the lowest state in its own cell, so a boundary that binds the mover can have a higher one than the crystal and still carry more. A migration barrier leaves out the cost of forming the defect. Antisites weren't sought beside a guest, while one of the host's own defects stands for any small group that was found with that atom less or more. Too few measurements could be compared to pass or fail our migration barriers in conducting compounds. The mean error of r²SCAN was 1.56 eV for 3 loosely measured activation energies of guests in films of TiN (205% of their size, with all of ours too high). Such measurements disagree widely, and a film may have open gaps between its grains."], "members": [{"member": "H as an interstitial"}, {"member": "C as an interstitial"}, {"member": "N as an interstitial"}, {"member": "O as an interstitial"}, {"member": "the Si interstitial"}, {"member": "the Co interstitial"}]}, {"quantity": "activation energy of that mover's dilute flux in the easiest direction less the perfect crystal's, in eV (with the segregation energy counted)", "methods_and_checks": [{"for": ["H as an interstitial", "C as an interstitial", "N as an interstitial", "O as an interstitial"], "about": "Each migration barrier counts from the lowest state in its own cell, so a boundary that binds the mover can have a higher one than the crystal and still carry more. A migration barrier leaves out the cost of forming the defect. Antisites weren't sought beside a guest, while one of the host's own defects stands for any small group that was found with that atom less or more. Too few measurements could be compared to pass or fail our migration barriers in conducting compounds. The mean error of r²SCAN was 1.56 eV for 3 loosely measured activation energies of guests in films of TiN (205% of their size, with all of ours too high). Such measurements disagree widely, and a film may have open gaps between its grains."}, {"for": ["the Si interstitial", "the Co interstitial"], "about": "Each migration barrier counts from the lowest state in its own cell, so a boundary that binds the mover can have a higher one than the crystal and still carry more. A migration barrier leaves out the cost of forming the defect. Antisites weren't sought beside a guest, while one of the host's own defects stands for any small group that was found with that atom less or more. Too few measurements could be compared to pass or fail our migration barriers in conducting compounds. The mean error of r²SCAN was 1.56 eV for 3 loosely measured activation energies of guests in films of TiN (205% of their size, with all of ours too high). Such measurements disagree widely, and a film may have open gaps between its grains. The perfect crystal's energy, from which a segregation energy counts, is corrected to a cell of 432 sites, by r²SCAN's change there, in every method. "}], "members": [{"member": "H as an interstitial"}, {"member": "C as an interstitial"}, {"member": "N as an interstitial"}, {"member": "O as an interstitial"}, {"member": "the Si interstitial"}, {"member": "the Co interstitial"}]}]}